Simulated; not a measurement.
{"series": "Paramagnetic pairs with a vacancy of Sn in rutile SnO₂, at the charge -2", "what_changes": "its partner (a small v is a vacancy)", "about": "These values are gathered from the members' own records, and the series may have further members that aren't given here. A pair of members is compared in the methods that have both. The methods disagree on it if two put it in opposite orders, each by more than any stated margin, and it's otherwise too close to tell if one is within that margin. Signs are counted likewise. A percentage is null where the mean size is within the margin. Agreement between methods doesn't show that they're right.", "quantities": [{"quantity": "the principal hyperfine coupling of ¹⁷O, for the shell and along the axis where it's largest in HSE06, in MHz", "methods_and_checks": ["These are calculated by DFT in VASP, in HSE06, a dielectric-dependent PBE0, r²SCAN and PBEsol, all at HSE06's static structure, with no spin–orbit coupling. Even in the hybrids, a small isotropic part can be off by tens of per cent or more for that reason, as each record's tests on radicals show. Each cell has one k-point. For the same spin density a coupling goes as 1/S. Against measured couplings, HSE06's median error in size was 7% for nuclei other than transition-metal guests' own, which passed our check, and 39% for those, which missed it: d³ and d⁵ ions were too small, and the d⁷ and d⁸ ions of Co, Ni and Cu too large."], "members": [{"member": "F_O, S = 1/2", "HSE06": -319.0, "DD-PBE0": -318.0, "r²SCAN": -352.0, "PBEsol": -213.0}, {"member": "H_i, S = 1/2", "HSE06": -317.0, "DD-PBE0": -317.0, "r²SCAN": -350.0, "PBEsol": -205.0}, {"member": "Nb_Sn, S = 1/2", "HSE06": -317.0, "DD-PBE0": -316.0, "r²SCAN": -349.0, "PBEsol": -215.0}, {"member": "Sb_Sn, S = 1/2", "note": "perhaps not the lowest state", "HSE06": -317.0, "DD-PBE0": -317.0, "r²SCAN": -349.0, "PBEsol": -213.0}, {"member": "Ta_Sn, S = 1/2", "HSE06": -317.0, "DD-PBE0": -317.0, "r²SCAN": -350.0, "PBEsol": -215.0}], "agreement": {"margin": 1.0, "all methods": {"on_each_member's_sign": {"agree": 5, "disagree": 0}, "on_each_pair's_order": {"agree": 0, "disagree": 2, "too_close_to_tell": 8}}, "DD-PBE0 against HSE06": {"on_each_member's_sign": {"agree": 5, "disagree": 0}, "on_each_pair's_order": {"agree": 1, "disagree": 0, "too_close_to_tell": 9}, "mean_difference": 0.4, "mean_absolute_difference_as_percent_of_the_mean_size": 0.1, "mean_absolute_difference_in_changes_between_members_as_percent_of_their_mean_size": null}, "r²SCAN against HSE06": {"on_each_member's_sign": {"agree": 5, "disagree": 0}, "on_each_pair's_order": {"agree": 4, "disagree": 0, "too_close_to_tell": 6}, "mean_difference": -32.6, "mean_absolute_difference_as_percent_of_the_mean_size": 10.3, "mean_absolute_difference_in_changes_between_members_as_percent_of_their_mean_size": null}, "PBEsol against HSE06": {"on_each_member's_sign": {"agree": 5, "disagree": 0}, "on_each_pair's_order": {"agree": 1, "disagree": 2, "too_close_to_tell": 7}, "mean_difference": 105.0, "mean_absolute_difference_as_percent_of_the_mean_size": 33.1, "mean_absolute_difference_in_changes_between_members_as_percent_of_their_mean_size": null}}}, {"quantity": "the principal hyperfine coupling of ¹¹⁹Sn, for the shell and along the axis where it's largest in HSE06, in MHz", "methods_and_checks": ["These are calculated by DFT in VASP, in HSE06, a dielectric-dependent PBE0, r²SCAN and PBEsol, all at HSE06's static structure, with no spin–orbit coupling. Even in the hybrids, a small isotropic part can be off by tens of per cent or more for that reason, as each record's tests on radicals show. Each cell has one k-point. For the same spin density a coupling goes as 1/S. Against measured couplings, HSE06's median error in size was 7% for nuclei other than transition-metal guests' own, which passed our check, and 39% for those, which missed it: d³ and d⁵ ions were too small, and the d⁷ and d⁸ ions of Co, Ni and Cu too large."], "members": [{"member": "F_O, S = 1/2", "HSE06": 251.0, "DD-PBE0": 248.0, "r²SCAN": 263.0, "PBEsol": 254.0}, {"member": "H_i, S = 1/2", "HSE06": 244.0, "DD-PBE0": 242.0, "r²SCAN": 257.0, "PBEsol": 250.0}, {"member": "Nb_Sn, S = 1/2", "HSE06": 260.0, "DD-PBE0": 258.0, "r²SCAN": 273.0, "PBEsol": 263.0}, {"member": "Sb_Sn, S = 1/2", "note": "perhaps not the lowest state", "HSE06": 257.0, "DD-PBE0": 256.0, "r²SCAN": 273.0, "PBEsol": 263.0}, {"member": "Ta_Sn, S = 1/2", "HSE06": 251.0, "DD-PBE0": 250.0, "r²SCAN": 267.0, "PBEsol": 260.0}], "agreement": {"margin": 1.0, "all methods": {"on_each_member's_sign": {"agree": 5, "disagree": 0}, "on_each_pair's_order": {"agree": 8, "disagree": 0, "too_close_to_tell": 2}}, "DD-PBE0 against HSE06": {"on_each_member's_sign": {"agree": 5, "disagree": 0}, "on_each_pair's_order": {"agree": 9, "disagree": 0, "too_close_to_tell": 1}, "mean_difference": -1.8, "mean_absolute_difference_as_percent_of_the_mean_size": 0.7, "mean_absolute_difference_in_changes_between_members_as_percent_of_their_mean_size": 13.2}, "r²SCAN against HSE06": {"on_each_member's_sign": {"agree": 5, "disagree": 0}, "on_each_pair's_order": {"agree": 8, "disagree": 0, "too_close_to_tell": 2}, "mean_difference": 14.0, "mean_absolute_difference_as_percent_of_the_mean_size": 5.5, "mean_absolute_difference_in_changes_between_members_as_percent_of_their_mean_size": 28.9}, "PBEsol against HSE06": {"on_each_member's_sign": {"agree": 5, "disagree": 0}, "on_each_pair's_order": {"agree": 8, "disagree": 0, "too_close_to_tell": 2}, "mean_difference": 5.4, "mean_absolute_difference_as_percent_of_the_mean_size": 2.1, "mean_absolute_difference_in_changes_between_members_as_percent_of_their_mean_size": 39.5}}}]}